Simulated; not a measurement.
{"formula": "Ni5AlSi", "space_group": "P4/mmm", "property": "magnetic ground state among collinear orders", "method": {"name": "r²SCAN", "program": "dft", "known_error": "On metals of V to Ni other than oxides and halides in our tests, it told rightly whether a magnet has a net moment or is an antiferromagnet in 82 of 96, made strong magnets' net moments 14% too large on average, and gave moments to 13 of 22 that have no magnetic order. Its competing phases and elements may have used any of our builds. Put on one zero, their energies agreed within 0.13 meV per atom in nine of ten, but about one magnetic run in fifty ended in another state."}, "notes": ["The moments are spins alone, and a site's is that within a sphere whose radius is about 0.4 of its atom's shortest bond.", "A label such as Ni1 counts that element's sites, in the structure's order."], "caution": "Some of these results are doubtful; see the notes after them.", "values": {"magnetic_order": "ferromagnetic", "kind_of_order_is_decided_in_this_method": false, "net_moment_μB_per_formula_unit": 0.31, "magnetisation_T": 0.045, "site_moments_μB": {"Ni1": 0.08, "Ni2": 0.08}, "spin_polarisation_at_fermi_level_percent": -48, "list_of_orders": [{"order": "parallel spins", "energy_meV_per_magnetic_atom": -1.8}, {"order": "no moments", "energy_meV_per_magnetic_atom": 0}]}, "structure": {"cell": {"a": 3.599, "c": 6.19}, "sites": [["Ni", "1a", 0, 0, 0], ["Ni", "4i", 0, 0.5, 0.28], ["Al", "1c", 0.5, 0.5, 0], ["Si", "1b", 0, 0, 0.5]], "relaxed_in": "r²SCAN", "starting_structure": "a guess, made by putting other elements into a known structure and scaling its cell"}, "ground_state": {"method": "r²SCAN", "program": "dft", "energy_above_hull_meV_per_atom": 68}, "notes_on_the_results": {"notes": ["By their coarse meshes of k-points, the list's energies can be several meV off.", "The polarisation is averaged over about 0.1 eV, and is negative since it favours the minority spin.", "The magnetic order is undecided, since the lowest states are too close to rank with confidence. One of them has no moments, and the values are for another. DFT often gives a metal weak moments that the real one lacks, so this one's may not be real.", "No state is clearly lower than this one, of those found from eight collinear starts. The list's distances and energies, per Ni, are from rougher runs with fewer k-points, on the structure relaxed from parallel spins. With the full k-points, and relaxed only where that promised a gain, the best other state lies 0.7 meV per Ni higher. One rougher run, whose opposed spins are slight within the atomic spheres, ended 1.1 meV per Ni above parallel spins, and isn't counted among the other states."]}}